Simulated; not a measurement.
{"formula": "K6InSb3", "space_group": "P1", "property": "orbital make-up of the electronic states", "method": {"name": "r²SCAN+rVV10, with Löwdin's projections of the states", "program": "our DFT code", "known_error": "In our tests on 61 crystals, our DFT code and VASP agreed within 0.05 eV on a centre and 1 point on a share nine times in ten, but another choice of orbitals often changes a share by 10 to 60% of itself, and typically moves a centre by 0.1 eV, or by 0.3 for an early metal's d and 0.7 for a metal's p."}, "notes": ["Our DFT code projects the states on free atoms' orbitals, made orthogonal by Löwdin's method, and our own script averages over energy, so counts and shares are approximate.", "A shell's centre is the mean energy of the middle 80% of its filled states, over all its element's atoms, and its marks are the means around their 10% and 90% points. Its count includes its share of the bonds, so a formally empty shell has one too.", "Energies are from the valence-band top, and states are counted down to −17 eV. A shell may have gaps between its marks, so its centre is a mean and needn't be a level. Weight in a distant band can pull a mark far out, and the centre too.", "The shares of the highest filled and the lowest empty state are means over any states that are degenerate with them. Those within 0.3 eV can differ, since a flatter band nearby can outweigh that state.", "The rest of the states lies in shells that aren't named, such as most elements' outer s, or in no orbital, as between the atoms. At the lowest empty state it is so large that the named shells are a poor description. Most metals' empty p shells aren't projected on, so their neighbours' counts and shares take in part of that weight.", "These states are calculated without spin–orbit coupling, which would split In 5p and Sb 5p.", "The remaining notes are on the crystal's structure and ground state.", "Without spin–orbit coupling, a narrow gap in r²SCAN+rVV10 of a compound of Sb, Te, Hg or Tl can be too wide as well as too narrow.", "With spin–orbit coupling a gap in r²SCAN+rVV10 is usually too narrow, so it needn't be nearer the real one than the gap without."], "structure": {"cell": {"a": 9.584, "b": 9.617, "c": 10.494, "alpha": 72.46, "beta": 81.04, "gamma": 60.39}, "sites": [["K", "1a", 0, 0, 0], ["K", "1a", 0.0103, 0.7555, 0.7277], ["K", "1a", 0.0662, 0.4661, 0.4691], ["K", "1a", 0.1087, 0.3223, 0.8292], ["K", "1a", 0.3263, 0.8979, 0.4914], ["K", "1a", 0.3546, 0.6096, 0.2628], ["K", "1a", 0.3851, 0.6361, 0.8721], ["K", "1a", 0.5993, 0.1182, 0.8556], ["K", "1a", 0.6372, 0.1412, 0.4875], ["K", "1a", 0.6938, 0.6439, 0.9942], ["K", "1a", 0.7098, 0.8524, 0.2683], ["K", "1a", 0.9649, 0.2447, 0.2677], ["In", "1a", 0.342, 0.2819, 0.1253], ["In", "1a", 0.6785, 0.4523, 0.6229], ["Sb", "1a", 0.0564, 0.5847, 0.0993], ["Sb", "1a", 0.3399, 0.9944, 0.114], ["Sb", "1a", 0.3713, 0.4832, 0.6119], ["Sb", "1a", 0.6369, 0.2754, 0.1265], ["Sb", "1a", 0.7036, 0.7242, 0.6373], ["Sb", "1a", 0.9566, 0.15, 0.6356]], "relaxed_in": "r²SCAN+rVV10", "starting_structure": "a guess, made by putting other elements into another crystal's structure, and relaxing or resizing it with learned potentials"}, "values": {"filled_shells": {"K 3p": {"electrons_per_atom": 6.0, "centre_eV": -14.6, "lower_mark_eV": -14.8, "upper_mark_eV": -14.4}, "In 5s": {"electrons_per_atom": 1.2, "centre_eV": -5.24, "lower_mark_eV": -8.5, "upper_mark_eV": -4.0}, "In 5p": {"electrons_per_atom": 2.0, "centre_eV": null, "lower_mark_eV": null, "upper_mark_eV": -0.9}, "Sb 5s": {"electrons_per_atom": 1.7, "centre_eV": -7.89, "lower_mark_eV": -8.5, "upper_mark_eV": -5.8}, "Sb 5p": {"electrons_per_atom": 4.4, "centre_eV": -0.71, "lower_mark_eV": -2.3, "upper_mark_eV": -0.1}}, "shares_within_0.3_eV_of_the_valence_band_top_percent": {"Sb 5p": 92, "In 5p": 1, "the rest": 7}, "shares_within_0.3_eV_of_the_conduction_band_bottom_percent": {"In 5p": 27, "Sb 5p": 19, "Sb 5s": 11, "In 5s": 3, "the rest": 39}, "shares_of_the_highest_filled_state_percent": {"Sb 5p": 95, "the rest": 5}, "shares_of_the_lowest_empty_state_percent": {"Sb 5s": 24, "Sb 5p": 11, "In 5p": 4, "In 5s": 4, "the rest": 57}}, "ground_state": {"method": "r²SCAN+rVV10", "program": "our DFT code", "energy_above_hull_meV_per_atom": 0, "magnetic_order": "none"}, "notes_on_the_results": {"notes": ["Part of In 5p lies far down, among the s bands, which pull its lower mark down to −7.8 eV, and can pull its centre too, which comes out at −2.79 eV, so neither is given as a value.", "The highest energy at which K 3p holds most of the states is −14.33 eV, and the next band begins 5.75 eV above that."]}, "run_times": {"this_property": ["Our DFT code, r²SCAN+rVV10 single point with density of states (20 atoms, 3×3×3 k-mesh, 294-point k-mesh for the density of states): 5.9 min on 16 vCPUs (Intel Xeon)."]}}